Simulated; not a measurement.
{"property": "energy of a planar fault in a random alloy", "host": "Cu", "host_structure": "fcc", "alloy": "Cu(1−x)Au(x) at x = 0.083", "fault": "midpoint of the slip by 1/6[1 1 -2] on (1 1 1)", "series": ["The midpoint of the slip by 1/6[1 1 -2] on (1 1 1) in fcc Cu(1−x)Au(x)", "The midpoint of the slip by 1/6[1 1 -2] on (1 1 1) in fcc Cu with a guest on a twelfth of the sites of Cu"], "definition": "The energy is the excess over the same cell before it slips, for each unit of area. The midpoint lies at or near the top of the slip's barrier. It's the mean over six planes, each slipped in turn, with no atoms changing places, and so with no segregation. The alloy is taken as random, in the host's structure, and needn't be stable so.", "method": "r²SCAN, with plane waves and PAW, in a leaning periodic cell of 72 atoms with no vacuum, and one fault in its 13 Å. The cell is a special quasirandom one of our own making, with as many guests in each plane, annealed so that their pairs, and the changes in those on slipping, are near a random alloy's. Its volume and atoms were relaxed. After each slip the atoms and the cell's height relaxed again, with each atomic plane's centre held sideways. The plane waves faded out smoothly about a cutoff of 450 eV, with Gaussian smearing of 0.2 eV, and energies are taken to zero width. It was relaxed on 3×3×2 k-points, and its energy is on 6×6×4. The DFT code's search for lower electronic states ran on each final structure, on the coarser mesh, and included magnetic ones. PBEsol and RPBE repeated every slip as single points on r²SCAN's structures, at 360 and 360 eV. The structures were scaled by 0.997 for PBEsol and 1.027 for RPBE, which brings the pure host to that functional's own volume. There is no spin–orbit coupling, and no vibration or temperature. r²SCAN took 3 such cells, from different seeds, and the energy is their mean. The other methods took the first alone, and add r²SCAN's change from that to the mean. The details below are the first's.", "known_errors": "The energy of slip hasn't been checked against measurements. Denser k-meshes moved three metallic alloys' energies by about 2 mJ/m² or less, which is up to a third of a small one. Six pure metals in this short cell were within 3 mJ/m² of their own records, which is 16% for Ag. Dilute cells from different seeds can be alike, and then understate the error. ", "fault_energy_mJ_per_m2": {"r2SCAN": 163, "PBEsol": 170, "RPBE": 136}, "agreement": "The methods agree on the sign. They span 34, or 22% of their mean size.", "by_cell_r2SCAN_mJ_per_m2": [164, 162, 163], "by_slip_mJ_per_m2": {"r2SCAN": [161, 158, 142, 169, 183, 169], "PBEsol": [168, 165, 150, 174, 190, 176], "RPBE": [135, 133, 120, 141, 150, 140]}, "standard_deviation_of_single_slips_r2SCAN_mJ_per_m2": 13.6, "at_the_fault_r2SCAN": {"on_the_coarser_mesh_mJ_per_m2": 174, "expansion_along_the_normal_ang": 0.06, "bonds_across_a_plane": {"Au–Au": {"count": 0.3, "mean_ang": 2.848}, "Au–Cu": {"count": 5.2, "mean_ang": 2.69}, "Cu–Cu": {"count": 24.0, "mean_ang": 2.574}}}, "before_the_slip_r2SCAN": {"a_ang": 3.635, "a_over_the_host's": 1.0165, "bonds_in_the_cell": {"Au–Au": {"count": 2.0, "mean_ang": 2.746}, "Au–Cu": {"count": 68.0, "mean_ang": 2.626}, "Cu–Cu": {"count": 362.0, "mean_ang": 2.56}}, "mean_bader_charges_e": {"Cu": 0.05, "Au": -0.54}, "cell_ang": [[7.71, -4.452, 0.0], [0.0, 8.903, 0.0], [0.0, 0.0, 12.591]], "atoms_ang": ["Cu 1.265 0.751 1.094", "Cu 2.562 2.970 1.059", "Cu 3.813 0.781 1.096", "Cu 5.110 3.025 1.049", "Au 6.422 0.755 1.048", "Cu 0.035 7.452 1.058", "Cu 1.325 5.173 1.043", "Cu 2.557 -1.524 1.088", "Cu 3.812 5.165 0.983", "Cu 5.082 -1.487 0.991", "Cu 6.445 -3.731 1.006", "Cu 0.012 2.928 1.070", "Cu 2.565 1.485 3.143", "Cu 3.799 3.647 3.154", "Cu 5.106 1.502 3.200", "Cu 6.442 3.649 3.136", "Cu 0.025 5.960 3.197", "Cu 1.296 -0.750 3.140", "Cu 2.503 5.930 3.153", "Cu 3.834 -0.702 3.138", "Au 5.097 -3.005 3.095", "Cu 6.452 -0.703 3.184", "Cu 0.060 1.460 3.126", "Cu 1.279 3.719 3.140", "Cu -0.006 -0.094 5.179", "Cu 1.375 2.290 5.182", "Cu 2.612 -0.015 5.174", "Cu 3.858 2.216 5.256", "Cu 5.130 0.037 5.255", "Cu 6.417 2.207 5.254", "Cu 0.053 4.525 5.261", "Cu 1.299 6.688 5.254", "Cu 2.582 4.477 5.245", "Cu 3.810 -2.215 5.279", "Cu 5.112 4.368 5.280", "Au 6.486 -2.219 5.335", "Au 1.319 0.729 7.264", "Cu 2.620 3.034 7.335", "Cu 3.923 0.740 7.335", "Cu 5.130 2.937 7.350", "Cu 6.429 0.746 7.341", "Cu -0.032 7.355 7.332", "Cu 1.312 5.228 7.348", "Cu 2.604 -1.535 7.341", "Cu 3.856 5.196 7.347", "Cu 5.124 -1.470 7.402", "Cu 6.350 -3.799 7.385", "Cu 0.055 3.093 7.391", "Cu 2.650 1.560 9.423", "Cu 3.877 3.734 9.438", "Cu 5.142 1.489 9.431", "Cu 6.392 3.651 9.443", "Cu -0.008 5.911 9.429", "Cu 1.255 -0.846 9.419", "Cu 2.572 5.932 9.442", "Cu 3.862 -0.749 9.397", "Cu 5.073 -2.962 9.454", "Cu 6.392 -0.682 9.440", "Au -0.029 1.509 9.520", "Cu 1.336 3.773 9.448", "Cu -0.061 -0.051 11.593", "Cu 1.298 2.300 11.611", "Au 2.554 0.001 11.533", "Cu 3.888 2.287 11.543", "Cu 5.155 -0.001 11.479", "Cu 6.420 2.243 11.492", "Cu 0.019 4.431 11.496", "Cu 1.255 6.608 11.540", "Cu 2.581 4.451 11.528", "Cu 3.852 -2.274 11.526", "Cu 5.138 4.460 11.529", "Cu 6.380 -2.201 11.603"]}, "run_times": ["r²SCAN relaxation of the perfect crystal, in the DFT code (1 atoms): 12 s on 8 vCPUs (AMD EPYC).", "r²SCAN relaxation and single point of the perfect alloy, in the DFT code, 3 runs (72 atoms): 591 to 615 s each on 16 vCPUs (AMD EPYC).", "r²SCAN relaxation and single point of the alloy, slipped on one plane, in the DFT code, 18 runs (72 atoms): 494 to 856 s each on 16 vCPUs (AMD EPYC).", "PBEsol search for the perfect crystal's volume, in the DFT code (1 atoms): 4 s on 8 vCPUs (AMD EPYC).", "PBEsol single points on r²SCAN's structures, in the DFT code, 7 runs (72 atoms): 168 to 219 s each on 16 vCPUs (AMD EPYC).", "RPBE search for the perfect crystal's volume, in the DFT code (1 atoms): 6 s on 8 vCPUs (AMD EPYC).", "RPBE single points on r²SCAN's structures, in the DFT code, 7 runs (72 atoms): 166 to 210 s each on 16 vCPUs (AMD EPYC)."]}